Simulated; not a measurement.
{"material": "amorphous Si₅₉Al₄₁ oxynitride with 17% N", "family": "silicate, aluminate and oxynitride glasses", "design": {"Al": 41, "Mg": 0, "Sr": 0, "La": 0, "Y": 0, "Sc": 0, "Ta": 0, "Ti": 0, "nitrogen": 17}, "nominal_atomic_percent": {"Si": 22.23, "Al": 15.45, "O": 51.73, "N": 10.6}, "method": "One small cell of this glass, which a learned potential quenched from the melt. r²SCAN in the DFT code relaxed the atoms without spin, in a cell whose volume the potential had set, and HSE06 was run on the result. A gap lies between a cell's highest filled and lowest empty levels at Γ, so tail and defect states count. The formation energy is from the elements' crystals and O₂ and N₂ molecules, with no correction. The quench is many orders of magnitude faster than any real melt's, and the glass has no hydrogen or pores, so a deposited film may be denser or lighter. This composition may crystallise, unmix or lose nitrogen when it is really melted.", "check_against_measurements": "None of these values has been checked against measurements.", "atoms_in_the_cell": {"Al": 13, "N": 9, "O": 42, "Si": 18}, "shows_crystalline_order": false, "formation_energy_ev_per_atom": -2.596, "r2scan_gap_ev": 3.35, "hse06_gap_ev": 4.26, "relaxation": {"converged": true, "steps": 7, "energy_change_ev": -0.087, "largest_force_left_ev_per_angstrom": 0.018}, "structure_from_the_learned_potential": {"cubic_cell_side_angstrom": 10.15, "positions_angstrom": {"Al": [[2.175, 4.393, 6.851], [2.785, 4.44, 9.73], [0.822, 8.463, 5.383], [2.861, 8.017, 10.014], [4.653, 1.821, 7.134], [0.473, 9.472, 8.381], [7.521, 6.092, 7.989], [1.934, 6.671, 2.826], [5.353, 10.022, 9.448], [2.666, 1.349, 9.552], [5.161, 7.53, 7.674], [5.237, 4.449, 8.779], [8.372, 8.312, 6.168]], "N": [[10.049, 8.105, 7.018], [9.196, 8.81, 4.417], [1.908, 7.359, 4.544], [6.571, 8.641, 3.186], [7.133, 4.066, 9.223], [2.979, 4.872, 5.238], [3.103, 5.211, 2.54], [7.756, 4.823, 6.592], [0.812, 0.191, 5.837]], "O": [[6.261, 1.2, 3.226], [9.028, 6.488, 8.806], [8.942, 5.036, 3.962], [1.783, 2.914, 3.476], [8.63, 4.564, 1.338], [2.737, 10.087, 0.511], [1.62, 0.249, 3.017], [5.47, 6.447, 1.858], [4.436, 7.164, 4.133], [8.438, 7.093, 2.303], [0.238, 1.672, 1.511], [8.709, 9.786, 1.871], [4.116, 9.844, 2.894], [2.145, 2.893, 10.062], [5.634, 3.292, 7.383], [4.328, 1.242, 8.835], [5.75, 10.051, 0.943], [3.848, 7.18, 6.622], [1.218, 5.611, 7.756], [8.031, 2.099, 7.413], [4.41, 3.085, 3.526], [8.279, 10.142, 6.206], [6.866, 3.47, 4.413], [9.623, 1.537, 3.992], [1.708, 0.636, 8.19], [3.245, 1.556, 6.22], [6.977, 7.662, 7.016], [1.201, 2.912, 6.792], [8.122, 1.971, 0.498], [5.76, 6.111, 8.487], [6.738, 6.16, 4.357], [4.392, 8.516, 9.039], [4.524, 4.347, 0.298], [1.299, 7.973, 9.091], [3.146, 6.243, 0.137], [9.667, 0.041, 9.611], [6.403, 3.413, 1.775], [0.542, 5.964, 2.149], [5.845, 0.841, 6.384], [2.468, 8.077, 1.744], [3.471, 4.337, 8.121], [6.845, 10.047, 8.538]], "Si": [[5.831, 7.087, 3.364], [7.189, 0.719, 7.217], [9.492, 0.304, 5.02], [1.712, 1.395, 6.642], [3.057, 3.991, 3.737], [2.732, 9.671, 2.125], [9.173, 5.63, 2.431], [7.304, 3.519, 7.608], [5.982, 2.798, 3.219], [0.82, 1.699, 3.009], [7.59, 4.853, 4.883], [4.192, 5.582, 1.346], [0.307, 6.858, 8.16], [8.288, 8.594, 2.904], [5.707, 9.99, 2.534], [7.596, 3.512, 0.636], [3.305, 6.609, 5.198], [9.193, 0.79, 0.794]]}}, "structure_relaxed_by_dft": {"cubic_cell_side_angstrom": 10.15, "positions_angstrom": {"Al": [[2.162, 4.383, 6.849], [2.778, 4.406, 9.742], [0.846, 8.476, 5.38], [2.861, 8.01, 10.018], [4.661, 1.819, 7.114], [0.469, 9.465, 8.414], [7.522, 6.07, 8.031], [1.926, 6.656, 2.827], [5.357, 10.018, 9.448], [2.676, 1.332, 9.535], [5.154, 7.522, 7.655], [5.217, 4.45, 8.775], [8.37, 8.347, 6.193]], "N": [[10.056, 8.127, 7.034], [9.196, 8.82, 4.426], [1.895, 7.334, 4.547], [6.564, 8.637, 3.179], [7.149, 4.114, 9.222], [2.982, 4.863, 5.247], [3.103, 5.203, 2.548], [7.768, 4.83, 6.595], [0.847, 0.206, 5.773]], "O": [[6.257, 1.203, 3.22], [9.033, 6.487, 8.824], [8.965, 5.039, 3.965], [1.78, 2.918, 3.482], [8.646, 4.563, 1.337], [2.756, 10.058, 0.49], [1.613, 0.267, 2.974], [5.459, 6.45, 1.856], [4.435, 7.141, 4.142], [8.46, 7.097, 2.326], [0.195, 1.721, 1.514], [8.687, 9.806, 1.884], [4.109, 9.839, 2.897], [2.155, 2.861, 10.067], [5.646, 3.287, 7.402], [4.333, 1.226, 8.816], [5.751, 10.066, 0.946], [3.817, 7.18, 6.63], [1.213, 5.618, 7.746], [8.035, 2.109, 7.453], [4.417, 3.082, 3.533], [8.298, 0.029, 6.212], [6.877, 3.459, 4.418], [9.609, 1.55, 3.975], [1.701, 0.618, 8.171], [3.249, 1.564, 6.213], [6.983, 7.649, 7.006], [1.176, 2.906, 6.793], [8.077, 1.972, 0.475], [5.751, 6.111, 8.475], [6.736, 6.129, 4.329], [4.399, 8.512, 9.029], [4.515, 4.329, 0.301], [1.29, 7.963, 9.11], [3.148, 6.234, 0.131], [9.66, 0.054, 9.631], [6.414, 3.427, 1.791], [0.551, 5.943, 2.121], [5.871, 0.858, 6.357], [2.465, 8.068, 1.75], [3.456, 4.315, 8.131], [6.851, 10.044, 8.53]], "Si": [[5.826, 7.074, 3.37], [7.194, 0.743, 7.222], [9.508, 0.324, 5.01], [1.715, 1.4, 6.632], [3.062, 3.99, 3.752], [2.732, 9.661, 2.109], [9.189, 5.625, 2.435], [7.313, 3.533, 7.612], [5.984, 2.802, 3.227], [0.816, 1.716, 2.999], [7.607, 4.844, 4.876], [4.194, 5.564, 1.349], [0.3, 6.855, 8.166], [8.286, 8.597, 2.903], [5.694, 9.994, 2.539], [7.595, 3.531, 0.64], [3.298, 6.601, 5.201], [9.166, 0.82, 0.806]]}}, "run_times": ["a learned potential's quench at 7 K/ps in LAMMPS, 4 melts to a run, 4 runs (398 to 401 atoms): 3,832 to 6,071 s each on 4 vCPUs (AMD EPYC).", "a learned potential's quench of 6 small cells in LAMMPS (77 atoms): 276 s on 4 vCPUs (AMD EPYC).", "r²SCAN relaxation, 6 runs (77 to 82 atoms): 18 to 38 s each on 16 vCPUs (AMD EPYC).", "r²SCAN single point, 6 runs (77 to 82 atoms): 6 to 13 s each on 16 vCPUs (AMD EPYC, Intel Xeon).", "HSE06 single point, 6 runs (77 to 82 atoms): 19 to 54 s each on 16 vCPUs (AMD EPYC, Intel Xeon)."]}